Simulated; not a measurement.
{"property": "local vibrational modes of a defect", "host": "diamond", "formula": "C", "defect": "Al on a site of C paired with O on a site of C", "symbol": "Al_C–O_C", "charge": "0", "space_group_of_the_host": "Fd-3m", "series": ["Local modes of O on a site of C paired with another defect, in diamond", "Local modes of Al_C–O_C in diamond, by charge", "Local modes of Al_C–O_C(0) across hosts"], "method": "Every value is calculated by DFT, and not measured, in the plane-wave PAW program VASP 6.6.1, and is in the meta-GGA r²SCAN unless it's under another method's name. The cell has 96 sites, on the lattice of r²SCAN in our DFT code, with one mean-value k-point, a cutoff of 500 eV and the PAW files Al, C_GW_new and O_GW_new. Each run began with a rough one in PBEsol. The form and spin that it starts from were the lowest at this charge in HSE06, in a search of many sites, shapes and spins in our DFT code, on an earlier build, in which this charge is stable for some Fermi levels. That leaves out states whose carrier spreads into the host's bands. Such a search misses a lower form in about 4% of cases. r²SCAN relaxed that start, and moved the light atom (O#1) by ±0.02 Å along three axes. The other force constants began as the perfect supercell's in r²SCAN, with guessed springs for new bonds. Those that a local mode needs were then calculated, by further moves along it, until at least 95% of it lay along calculated moves. That analysis is by our own code. To compare methods, the screened hybrid HSE06 and the GGAs PBEsol and RPBE were each set to relax the defect in that cell, and to move one light atom there along its stiffest axis. All keep that one lattice. Each method's own would change its values. There is no dispersion term, spin–orbit coupling, temperature or zero-point expansion of the lattice.", "lab_check": "For modes of heavier atoms, r²SCAN passed a check against 45 measured lines in semiconductors, with none in an oxide. It found no mode for one. Its harmonic values of the rest were 2.0% off on average and 9% at worst, and its changes between defects in one host were 8% off, with the right sign in 269 of the 270 that were over 3%. HSE06 was about 2% off, and PBEsol and RPBE 3 to 4% too low. Over both H and heavier atoms, 45 isotope shifts were 4.6% off. Most of the measured lines were read in abstracts, reviews and tables, and no mode in a gap of the host's bands was among them.", "known_error": "In 95 defects in oxides, nitrides and other crystals with wide gaps, a cell of about twice this size changed local modes by 0.5% on average and 2.6% at most, but for one that relaxed otherwise. A 2×2×2 k-mesh changed those of about 120 defects by 0.2% on average and 3% at most. Harder PAW files at 950 eV changed 115 defects' modes by 0.5% on average and 7% at most. Moving every atom changed three defects' by at most 0.2%. A mode near a band's edge can count as local in one cell and not in another, and one can be missed if it's weakly localised, above all in a gap, or if it lies mostly on a displaced neighbour. Under 1,000 cm⁻¹ HSE06's values, which come from its forces, are now and then rough. ", "definitions": "A local mode here lies outside the perfect crystal's phonon bands (over 1% above their top, or in a gap and 2.5% clear of them), and has at least 30% of its kinetic energy on the light atoms and their neighbours. The defect's other atoms may have modes of their own, which are given apart, and only where they were calculated and lie over 2% above the bands. The point group is that of the atoms within about 3 Å of the defect, to 0.05 Å. Modes that it makes degenerate are given as one, at their mean, since the cell's shape and its k-points can split them, and can lower the point group too. Wavenumbers are harmonic unless they're called anharmonic, and are for each element's commonest isotope. Whether a mode shows in infrared absorption or Raman scattering isn't calculated. A light atom's force constants and own wavenumbers are with every other atom held, along its three principal axes, and aren't lines of a spectrum. Its quartiles are those of the wavenumbers among which its kinetic energy along that axis is shared once all atoms move. Inside the host's bands these are rough, since they rest mostly on the perfect crystal's force constants, and are no sharp lines. A small v is a vacancy.", "structure_in_r²SCAN": {"shape": "One O lies 0.36 Å from a 4-fold site of C, with 2 C at 1.45 to 1.46 Å and 1 Al at 1.70 Å. One Al lies on a 4-fold site of C, with 1 O at 1.70 Å and 3 C at 1.77 to 1.79 Å. Those two atoms are 1.70 Å apart.", "point_group": "Cs", "atoms_Å": {"O#1": "0.000 0.000 0.000", "C#2": "-0.908 0.660 0.924", "C#3": "0.930 0.654 -0.923", "Al#4": "0.837 -1.230 0.828", "C#5": "-1.043 -1.455 -1.051"}, "largest_force_left_eV/Å": 0.005}, "electrons_in_r²SCAN": {"net_spin_μB": 1, "moments_in_the_atoms'_spheres_μB": {"O#1": 0.08, "C#5": 0.5}, "least_gap_within_one_spin_at_the_k_point_eV": 2.71, "energies_of_other_net_spins_above_it_unrelaxed_eV": {"3 μB": 3.98}}, "top_of_the_host's_phonon_bands_in_r²SCAN": "1349 cm⁻¹, from the force constants of a perfect cell of 216 sites.", "local_modes": "In r²SCAN none was found about O#1, whose motion is shared among the host's own modes, or only weakly localised.", "light_atoms_in_r²SCAN": [{"atom": "O#1", "neighbours_Å": {"C#2": 1.454, "C#3": 1.464, "Al#4": 1.702}, "principal_axes": [{"axis": "0.36 -0.88 0.30", "force_constant_eV/Å²": 47.1, "own_wavenumber_cm⁻¹": 895, "quartiles_cm⁻¹": [600, 960, 1050]}, {"axis": "-0.67 -0.03 0.74", "force_constant_eV/Å²": 29.7, "own_wavenumber_cm⁻¹": 710, "quartiles_cm⁻¹": [450, 660, 870]}, {"axis": "0.64 0.47 0.61", "force_constant_eV/Å²": 19.9, "own_wavenumber_cm⁻¹": 582, "quartiles_cm⁻¹": [450, 490, 640]}]}], "own_wavenumber_of_O#1_along_its_stiffest_axis": {"by_method_cm⁻¹": {"r²SCAN": 895, "HSE06": 896, "PBEsol": 865, "RPBE": 871}, "methods'_range_as_%_of_their_mean": 3.5}, "bonds_by_method_Å": {"mean from O#1 to C#2 and C#3": {"r²SCAN": 1.459, "HSE06": 1.448, "PBEsol": 1.458, "RPBE": 1.464}}, "host_crystal": {"primitive_cell_Å": ["0.0000 1.7799 -1.7799", "-1.7799 -1.7799 0.0000", "0.0000 1.7799 1.7799"], "supercell_matrices": {"96 sites": [[2, 4, 4], [0, 4, 1], [-2, 0, 3]]}}, "run_times": ["r²SCAN relaxation, force constants and local modes, in VASP, in the small cell (96 atoms): 1,663 s on 16 vCPUs (AMD EPYC).", "HSE06 relaxation and displacements, in VASP, in the small cell (96 atoms): 1,261 s on 32 vCPUs (AMD EPYC).", "PBEsol relaxation and displacements, in VASP, in the small cell (96 atoms): 460 s on 16 vCPUs (AMD EPYC).", "RPBE relaxation and displacements, in VASP, in the small cell (96 atoms): 452 s on 16 vCPUs (AMD EPYC).", "r²SCAN single point at another spin, in VASP, in the small cell (96 atoms): 125 s on 16 vCPUs (AMD EPYC)."]}